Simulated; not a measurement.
{"formula": "LaY2TaO7", "space_group": "Cmcm", "property": "phonon spectrum", "method": {"name": "harmonic phonons by finite displacements in r²SCAN", "program": "The DFT code for the forces and phonopy 4.13 for the interpolation, with our own scripts for the force constants and sums", "known_error": "In our tests of r²SCAN on insulators without moments, the highest optical frequency at Γ, without any longitudinal shift, was typically 1.3% from the measured one (91 crystals) and the entropy at 298 K 1.2% (62), with nine in ten within about 6 and 4%, but one soft polar mode was 30% too low."}, "notes": ["The force constants are from frozen waves at 6 distinct wavevectors, on a superlattice that is at least 12 Å across.", "The LO–TO splitting is from Born charges and ε∞ found by perturbation theory with r²SCAN.", "The sums over the modes are given whether or not the crystal survives to each temperature, and leave out anharmonicity and thermal expansion.", "An instability between the calculated wavevectors could be missed, as could a weak one to a uniform strain.", "The Debye temperature is that of a Debye spectrum with the same mean frequency, and can lie far from the usual one, which rests on the sound waves.", "The dispersion's lines are in the reciprocal axes of the conventional cell, and run from Γ up to the wave that doubles the primitive cell. A point with * is interpolated, which is least sure for the lowest branches, and can make a real mode imaginary. At ζ = 0 the longitudinal modes have their shift for that direction.", "Wavevectors q are in the reciprocal axes of the conventional cell. After ≡ comes the shortest equivalent one.", "The values leave out spin–orbit coupling.", "The remaining notes are on the crystal's structure and ground state.", "In a wide-gap oxide of Ti, V, Nb, Ta, Mo or W, the gap in r²SCAN is typically 0 to 15% below the measured edge of absorption, by our tests."], "values": {"has_imaginary_modes": false, "highest_frequency_cm-1": 854, "optical_frequencies_at_gamma_cm-1": [70, 81, 83, 95, 106, 111, 119, 130, 140, 145, 152, 159, 169, 177, 179, 180, 200, 208, 210, 211, 220, 221, 229, 234, 236, 248, 250, 255, 268, 280, 307, 309, 313, 315, 324, 340, 343, 344, 356, 362, 363, 385, 389, 391, 404, 427, 448, 449, 462, 468, 483, 487, 506, 519, 522, 563, 597, 609, 627, 645, 680, 760, 854], "frequencies_at_zone_boundary_cm-1": {"q = (0, 0, 1/2)": [63, 63, 80, 80, 97, 97, 106, 106, 132, 132, 136, 136, 156, 156, 159, 159, 167, 167, 181, 181, 191, 191, 211, 211, 230, 230, 236, 236, 252, 252, 292, 292, 310, 310, 317, 317, 323, 323, 338, 338, 356, 356, 383, 383, 386, 386, 410, 410, 436, 436, 451, 451, 491, 491, 505, 505, 555, 555, 563, 563, 655, 655, 668, 668, 820, 820], "q = (1/2, 1/2, 0)": [63, 71, 75, 82, 92, 102, 109, 113, 118, 119, 136, 138, 142, 143, 155, 176, 180, 181, 186, 191, 196, 209, 210, 213, 216, 230, 238, 242, 258, 272, 278, 280, 289, 292, 294, 320, 325, 331, 334, 339, 354, 359, 360, 371, 388, 390, 404, 410, 416, 454, 461, 474, 479, 483, 498, 535, 561, 582, 583, 590, 629, 631, 662, 702, 760, 851], "q = (1, 0, 0) ≡ (0, 1, 0)": [70, 72, 78, 84, 102, 105, 110, 111, 116, 118, 121, 123, 126, 130, 146, 148, 153, 166, 168, 210, 210, 211, 213, 222, 233, 236, 247, 254, 267, 275, 278, 283, 285, 298, 303, 310, 321, 329, 330, 331, 347, 358, 365, 367, 381, 388, 403, 412, 428, 440, 469, 493, 494, 510, 517, 544, 552, 564, 578, 614, 621, 630, 674, 676, 762, 849], "q = (1, 0, 1/2) ≡ (0, 1, 1/2)": [76, 76, 98, 98, 101, 101, 118, 118, 122, 122, 123, 123, 143, 143, 148, 148, 150, 150, 183, 183, 211, 211, 212, 212, 228, 228, 236, 236, 269, 269, 280, 280, 307, 307, 311, 311, 323, 323, 324, 324, 348, 348, 380, 380, 393, 393, 407, 407, 433, 433, 454, 454, 510, 510, 526, 526, 575, 575, 620, 620, 622, 622, 650, 650, 815, 815], "q = (1/2, 1/2, 1/2)": [86, 86, 90, 90, 100, 100, 102, 102, 130, 130, 139, 139, 157, 157, 168, 168, 175, 175, 184, 184, 191, 191, 217, 217, 225, 225, 231, 231, 254, 254, 287, 287, 296, 296, 301, 301, 334, 334, 342, 342, 354, 354, 374, 374, 391, 391, 403, 403, 425, 425, 472, 472, 477, 477, 517, 517, 565, 565, 607, 607, 649, 649, 656, 656, 815, 815]}, "dispersion_cm-1": {"(ζ, 0, 0)": {"ζ = 0": [0, 0, 0, 70, 81, 85, 95, 106, 111, 119, 140, 145, 152, 158, 159, 169, 179, 180, 200, 208, 210, 211, 212, 220, 221, 229, 234, 236, 248, 255, 256, 268, 280, 307, 309, 313, 315, 324, 343, 344, 356, 362, 363, 385, 389, 391, 404, 427, 432, 449, 460, 462, 468, 483, 506, 519, 522, 563, 578, 609, 627, 645, 680, 692, 760, 854], "ζ = 1/2*": [60, 73, 84, 88, 89, 97, 107, 112, 113, 128, 131, 135, 137, 146, 153, 181, 182, 185, 189, 198, 200, 204, 206, 210, 216, 241, 252, 252, 257, 262, 266, 277, 281, 283, 301, 320, 327, 333, 337, 347, 359, 360, 360, 361, 382, 383, 396, 415, 429, 447, 465, 475, 476, 489, 496, 537, 557, 564, 598, 601, 629, 630, 676, 682, 760, 851], "ζ = 1": [70, 72, 78, 84, 102, 105, 110, 111, 116, 118, 121, 123, 126, 130, 146, 148, 153, 166, 168, 210, 210, 211, 213, 222, 233, 236, 247, 254, 267, 275, 278, 283, 285, 298, 303, 310, 321, 329, 330, 331, 347, 358, 365, 367, 381, 388, 403, 412, 428, 440, 469, 493, 494, 510, 517, 544, 552, 564, 578, 614, 621, 630, 674, 676, 762, 849]}, "(0, ζ, 0)": {"ζ = 0": [0, 0, 0, 70, 81, 83, 96, 106, 111, 119, 130, 140, 145, 152, 159, 169, 177, 179, 196, 206, 208, 210, 219, 220, 221, 229, 236, 247, 248, 250, 255, 268, 280, 307, 309, 313, 324, 340, 343, 344, 355, 356, 362, 385, 388, 391, 404, 427, 446, 448, 462, 468, 483, 487, 506, 506, 519, 522, 597, 609, 627, 645, 680, 685, 760, 854], "ζ = 1/2*": [54, 56, 71, 85, 97, 97, 110, 111, 113, 116, 124, 128, 135, 138, 138, 161, 165, 169, 181, 198, 200, 210, 214, 219, 221, 241, 245, 249, 253, 264, 266, 275, 296, 309, 314, 315, 321, 327, 339, 344, 350, 354, 356, 375, 376, 402, 405, 410, 436, 450, 458, 487, 496, 500, 505, 515, 536, 539, 599, 609, 626, 636, 679, 679, 763, 852], "ζ = 1": [70, 72, 78, 84, 102, 105, 110, 111, 116, 118, 121, 123, 126, 130, 146, 148, 153, 166, 168, 210, 210, 211, 213, 222, 233, 236, 247, 254, 267, 275, 278, 283, 285, 298, 303, 310, 321, 329, 330, 331, 347, 358, 365, 367, 381, 388, 403, 412, 428, 440, 469, 493, 494, 510, 517, 544, 552, 564, 578, 614, 621, 630, 674, 676, 762, 849]}, "(0, 0, ζ)": {"ζ = 0": [0, 0, 0, 70, 83, 87, 95, 106, 112, 119, 130, 140, 145, 152, 159, 169, 177, 179, 180, 200, 208, 210, 211, 220, 229, 234, 236, 241, 248, 250, 268, 280, 300, 309, 313, 315, 324, 340, 342, 344, 356, 362, 363, 385, 389, 391, 404, 425, 427, 448, 449, 462, 483, 487, 506, 519, 522, 560, 563, 597, 609, 645, 680, 708, 760, 854], "ζ = 1/4*": [38, 42, 70, 73, 87, 98, 106, 108, 113, 117, 122, 133, 156, 158, 164, 169, 173, 174, 177, 189, 198, 204, 206, 218, 230, 231, 234, 240, 246, 267, 270, 283, 305, 308, 314, 316, 332, 333, 336, 344, 352, 358, 370, 381, 388, 400, 400, 421, 430, 444, 448, 458, 488, 491, 498, 517, 534, 561, 563, 578, 630, 651, 673, 692, 783, 846], "ζ = 1/2": [63, 63, 80, 80, 97, 97, 106, 106, 132, 132, 136, 136, 156, 156, 159, 159, 167, 167, 181, 181, 191, 191, 211, 211, 230, 230, 236, 236, 252, 252, 292, 292, 310, 310, 317, 317, 323, 323, 338, 338, 356, 356, 383, 383, 386, 386, 410, 410, 436, 436, 451, 451, 491, 491, 505, 505, 555, 555, 563, 563, 655, 655, 668, 668, 820, 820]}}, "density_of_states": {"bin_width_cm-1": 50, "percent_of_modes": [0, 8, 12, 11, 11, 8, 10, 9, 6, 6, 4, 4, 4, 3, 0, 1, 1, 0]}, "mean_frequency_cm-1": 323, "mean_frequency_by_element_cm-1": {"La": 135, "Y": 185, "Ta": 174, "O": 411}, "debye_temperature_of_the_mean_frequency_K": 620, "widest_gap_cm-1": 51, "branch_groups": [{"branches": 64, "range_cm-1": [0, 708], "kinetic_energy_percent": {"O": 63, "Y": 19}}, {"branches": 2, "range_cm-1": [759, 854], "kinetic_energy_percent": {"O": 99}}], "zero_point_energy_meV_per_atom": 60.1, "vibrational_free_energy_meV_per_atom": {"50 K": 60, "100 K": 58, "200 K": 48, "298 K": 30, "600 K": -63, "1000 K": -242}, "vibrational_entropy_J_per_K_mol_atoms": {"50 K": 1.4, "100 K": 5.4, "200 K": 14.1, "298 K": 21.3, "600 K": 36.7, "1000 K": 48.9}, "isochoric_heat_capacity_J_per_K_mol_atoms": {"50 K": 3.2, "100 K": 8.8, "200 K": 16.3, "298 K": 19.9, "600 K": 23.4, "1000 K": 24.4}, "isochoric_specific_heat_at_298_K_J_per_g_K": 0.359, "mean_on_site_force_constant_N_per_m": {"La": 193, "Y": 221, "Ta": 459, "O": 186}, "rms_displacement_along_one_axis_at_298_K_Å": {"La": 0.071, "Y": 0.066, "Ta": 0.056, "O": 0.078}, "rms_displacement_along_one_axis_at_0_K_Å": {"La": 0.033, "Y": 0.035, "Ta": 0.027, "O": 0.056}, "rms_displacement_by_axis_at_298_K_Å": {"La": {"a": 0.087, "b": 0.066, "c": 0.057}, "Y": {"a": 0.06, "b": 0.066, "c": 0.071}, "Ta": {"a": 0.055, "b": 0.055, "c": 0.057}, "O": {"a": 0.08, "b": 0.077, "c": 0.078}}}, "structure": {"cell": {"a": 7.535, "b": 10.581, "c": 7.6}, "sites": [["La", "4a", 0, 0, 0], ["Y", "8g", 0.2333, 0.266, 0.25], ["Ta", "4b", 0, 0.5, 0], ["O", "4c", 0, 0.1451, 0.25], ["O", "4c", 0, 0.4384, 0.25], ["O", "4c", 0, 0.8614, 0.25], ["O", "16h", 0.1919, 0.3741, 0.5317]], "relaxed_in": "r²SCAN", "starting_structure": "a guess, made by putting other elements into another crystal's structure, and relaxing or resizing it with learned potentials"}, "ground_state": {"method": "r²SCAN", "program": "dft", "energy_above_hull_meV_per_atom": 0, "magnetic_order": "none"}, "notes_on_the_results": {"notes": ["The optical frequencies at Γ are without the shift of the longitudinal modes, which takes none above the highest.", "The zone's boundary is listed only where a wave doubles the cell. The softest mode there has 60% of its kinetic energy on La, 21% on Ta and 14% on Y, and moves the atoms mostly along a. La moves furthest."]}, "run_times": {"this_property": ["r²SCAN single point (22 atoms, 4×4×4 k-mesh): 18 s on 4 vCPUs (AMD EPYC).", "r²SCAN single point, 92 runs: from 11 s (22 atoms, 4×4×4 k-mesh) to 33 s (44 atoms, 32 k-points) on 16 vCPUs, summing to 32 min.", "r²SCAN DFPT permittivity and Born charges with their ground state (22 atoms, 36 k-points, further k-points of its own for the field's response): 17 s on 16 vCPUs (AMD EPYC).", "phonopy, phonon spectrum and thermal properties from given force constants (22 atoms): 3 s on 4 vCPUs (AMD EPYC).", "phonopy, phonon density of states from given force constants (22 atoms): 2 s on 4 vCPUs (AMD EPYC).", "phonopy, phonon dispersion from given force constants (22 atoms): 1 s on 4 vCPUs (AMD EPYC).", "Together these used 8.8 vCPU-hours."]}}